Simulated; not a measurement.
{"material": "F-43m AlSb(110) on Fd-3m CoCr₂O₄(110)", "family": "junctions of semiconductors and insulators", "design": {"substrate": "CoCr2O4", "film": "AlSb", "fit": 1}, "method": "One abrupt interface between two stoichiometric slabs in vacuum, at 0 K, with the film strained to the substrate. Indices are on the axes of each space group's standard setting. Each crystal was relaxed beforehand in r²SCAN+rVV10 in VASP. The learned potential PET-MAD ranked its faces and endings, and with D3 chose the arrangement, and but for magnetic metals and some other magnets set the film's thinning and inner displacements and each slab's far face, which DFT holds as they are. r²SCAN+rVV10 in our DFT code (PAW, 480 eV, dipole correction) relaxed up to 6 Å on each side of the interface, and the same atoms of each slab alone, for up to three pairs of endings. The values are those of the pair with the highest work of separation less the cost of its two cuts, which is the potential's less what the bare slabs gain in DFT. Band edges are those of the unstrained bulk crystals in HSE06, plus any spin–orbit shift from r²SCAN in VASP, lined up by the atoms' potentials in each slab's middle, and followed to the interface along any field there.", "check_against_measurements": {"summary": "The valence offsets were compared with published measurements on 103 pairs, whatever face was measured, and the conduction offsets on 40, many of them derived from measured gaps. They were 0.91 and 0.93 eV off (root mean square). Half of the valence offsets were within 0.38 eV, but 19 missed by over 1 eV, and the worst by 3.9 eV. Sorted afterwards, those with a face that is said to be made neutral by a partly filled plane, or with a warning of a field, did no better than predicting no change, and those with a gap of over 6 eV were about 1.2 eV off. The work and the dipole are unchecked. About a fifth of the library was added after this comparison: most of its magnets, ordered alloys and semimetals, every crystal of over 24 atoms, and those with Pr, Nd or a noble gas.", "properties": {"valence offset": {"bar": "missed, with a mean error in a change of 0.92 eV, against a bar of 0.35 and 1.76 for predicting no change", "least_change_taken_as_resolved": "0.95 eV"}, "conduction offset": {"bar": "missed, with a mean error in a change of 0.70 eV, against a bar of 0.35 and 1.42 for predicting no change", "least_change_taken_as_resolved": "0.95 eV"}}}, "known_limit": "Our DFT code often warns that a k-mesh, which is shifted off Γ, lacks the crystal's symmetry. For 107 bulk crystals with that warning, the HSE06 gaps were within 0.1 eV of VASP's. Its effect on the slabs is untested.", "warnings": ["HSE06 can miss a magnet's gap by over 1 eV. It makes those of iron(III)'s and chromium(III)'s oxides too wide, and those of manganese(II)'s compounds too narrow.", "Nothing tests how far the two crystals would react in time, or whether this interface could be grown. Other faces, endings or oxygen contents can give very different values."], "caution": "Some of these results are doubtful; see the notes after them.", "substrate": {"formula": "CoCr2O4", "space_group": "Fd-3m", "lattice_lengths_A": [8.302, 8.302, 8.302], "face": "(110)", "cells_in_the_ending": 1, "outer_planes_before_relaxing": "CrO₂, Co₂Cr₂O₄ at 1.6 Å, Cr₂O₄ at 3.1 Å (the cut goes through a plane of Cr₂O₄, and leaves it partly filled, with CrO₂)", "on_the_relaxed_bare_face": "each element's outermost atom lies at a depth of 0.0 Å for O, 0.2 Å for Cr and 1.4 Å for Co", "hse06_gap_eV": 3.85, "r2scan_rvv10_gap_without_spin_orbit_coupling_eV": 1.65, "spin_orbit_coupling_included": false, "bare_ionisation_energy_eV": 6.66, "bare_electron_affinity_eV": 2.81}, "film": {"formula": "AlSb", "space_group": "F-43m", "lattice_lengths_A": [6.165, 6.165, 6.165], "face": "(110)", "cells_in_the_ending": 1, "outer_planes_before_relaxing": "AlSb, AlSb at 2.2 Å", "on_the_relaxed_bare_face": "each element's outermost atom lies at a depth of 0.0 Å for Sb and 0.9 Å for Al", "note": "The lattice lengths are the unstrained crystal's, and the bare levels the strained film's.", "hse06_gap_eV": 1.55, "r2scan_rvv10_gap_without_spin_orbit_coupling_eV": 1.45, "spin_orbit_coupling_included": true, "bare_ionisation_energy_eV": 4.84, "bare_electron_affinity_eV": 3.29}, "fit": "2 cells of AlSb(110) on 1 of CoCr₂O₄(110), with [001] along [1-10], in 48.7 Å² and 142 atoms; the film is strained by −4.8% and −4.8% in the plane and +3.5% along its normal", "values": {"valence_offset_eV": 1.89, "conduction_offset_eV": -0.41, "work_of_separation_J_per_m2": 1.85, "shortest_distance_across_A": 1.77, "interface_dipole_eV": 0.07, "alignment": "straddling (type I), with the lower conduction edge in AlSb and the higher valence edge in AlSb"}, "standard_errors": {}, "definitions": {"valence_offset_eV": "The film's valence edge less the substrate's.", "conduction_offset_eV": "The film's conduction edge less the substrate's.", "work_of_separation_J_per_m2": "The energy to part the interface into two relaxed slabs, with the film still strained.", "shortest_distance_across_A": "The shortest distance between an atom of the substrate and one of the film.", "interface_dipole_eV": "How far joining raises the film's levels against the substrate's, from where a common vacuum level puts them."}, "search": ["the learned potential PET-MAD, with D3's dispersion, relaxed 32 placings, and has a work of separation of 1.57 J/m² for this one", "CoCr₂O₄ ends, before relaxing and in one cell of its face, in CrO₂, Co₂Cr₂O₄ at 1.6 Å, Cr₂O₄ at 3.1 Å (the cut goes through a plane of Cr₂O₄, and leaves it partly filled, with CrO₂)", "AlSb ends, before relaxing and in one cell of its face, in AlSb, AlSb at 2.2 Å", "the potential has no spin, and was given Zn in place of Co and Ga in place of Cr"], "other_endings": [], "bonding": "shortest distance across 1.77 Å (Al–O, the film's atom first); contacts within 1.17 times their covalent radii and 0.7 Å of both atoms' shortest: Al–O 4.1 per nm² at 1.77–1.82 Å, Sb–Co 2.1 per nm² at 2.84 Å, Sb–Cr 2.1 per nm² at 2.99 Å", "magnetism": ["bulk CoCr₂O₄ is ferrimagnetic, with 2.6 µB on Co (opposed) and 2.8 µB on Cr and 3.0 µB for each formula unit, which came lowest from 7 collinear starts in VASP's r²SCAN before it was relaxed, by 5 meV for each magnetic atom; longer and non-collinear orders weren't tried, and the real crystal's may differ", "in our DFT code's spheres, which differ from VASP's, its magnetic atoms nearest the interface have 2.4 µB on Cr, against 2.1 µB on Cr at the bare face; inside the slab they have 2.4 µB on Cr and 2.4 µB on Co", "with spins started as in the bulk, the joined cell has 42.0 µB, and its parts 42.0"], "moments_of_the_structures_atoms_bohr_magnetons": [-0.11, 2.1, 0.07, -2.38, -2.25, 2.28, 2.28, -0.05, -0.04, -0.05, -0.04, -0.06, -0.01, 2.33, 2.37, -0.01, -0.05, -2.36, -2.37, 2.38, 2.38, -0.04, -0.03, -0.04, -0.03, -0.03, -0.03, 2.41, 2.4, -0.03, -0.03, -2.38, -2.38, 2.42, 2.42, -0.03, -0.03, -0.03, -0.03, -0.03, -0.03, 2.41, 2.41, -0.03, -0.03, -2.38, -2.38, 2.41, 2.41, -0.03, -0.03, -0.03, -0.03, -0.03, -0.03, 2.41, 2.41, -0.03, -0.03, -2.38, -2.38, 2.41, 2.41, -0.03, -0.03, -0.03, -0.03, -0.03, -0.04, 2.39, 2.4, -0.04, -0.03, -2.38, -2.38, 2.4, 2.4, -0.04, -0.03, -0.04, -0.03, -0.04, -0.02, 2.37, 2.3, -0.03, -0.06, -2.32, -2.33, 2.35, 2.33, -0.06, -0.03, -0.05, -0.04, 0.03, 2.36, -0.04, -0.0, -0.0, -0.0, -0.0, -0.0, -0.0, -0.0, -0.0, 0.0, -0.0, -0.0, -0.0, 0.0, -0.0, -0.0, -0.0, -0.0, -0.0, -0.01, -0.0, -0.0, -0.04, -0.0, -0.0, -0.0, -0.0, -0.0, -0.0, -0.0, -0.0, -0.0, -0.0, -0.0, -0.0, -0.0, -0.0, -0.0, -0.0, -0.0, -0.0, -0.01, -0.01, -0.0, -0.03], "structure": {"cell_A": [[5.871, 0.0, 0.0], [0.0, 8.302, 0.0], [0.0, 0.0, 60.48]], "symbols": "O Cr O Co Co Cr Cr O O O O O O Cr Cr O O Co Co Cr Cr O O O O O O Cr Cr O O Co Co Cr Cr O O O O O O Cr Cr O O Co Co Cr Cr O O O O O O Cr Cr O O Co Co Cr Cr O O O O O O Cr Cr O O Co Co Cr Cr O O O O O O Cr Cr O O Co Co Cr Cr O O O O O Cr O Al Sb Al Sb Al Sb Al Sb Al Sb Al Sb Al Sb Al Sb Al Sb Al Sb Al Sb Al Sb Al Sb Al Sb Al Sb Al Sb Al Sb Al Sb Al Sb Al Sb Al Sb Al Sb", "substrate_atoms": 98, "positions_from_the_learned_potential_A": [[2.95, 0.71, 7.69], [2.94, 7.32, 8.12], [2.94, 5.43, 8.08], [2.94, 2.01, 9.1], [5.87, 8.1, 9.71], [1.6, 5.07, 9.48], [4.27, 5.06, 9.49], [4.33, 7.07, 9.46], [4.45, 3.24, 9.41], [1.55, 7.08, 9.45], [1.42, 3.24, 9.41], [2.93, 5.31, 10.86], [0.0, 5.11, 10.6], [0.0, 3.06, 10.67], [2.93, 7.27, 10.94], [2.94, 0.91, 10.97], [0.0, 1.13, 10.99], [5.87, 6.18, 12.31], [2.94, 4.06, 12.38], [4.39, 1.07, 12.33], [1.48, 1.07, 12.33], [1.31, 3.02, 12.31], [1.57, 7.36, 12.34], [4.56, 3.02, 12.31], [4.3, 7.36, 12.35], [0.0, 1.13, 13.66], [2.94, 0.95, 13.66], [2.94, 7.26, 13.79], [0.0, 3.11, 13.79], [0.0, 5.1, 13.92], [2.94, 5.28, 13.92], [2.94, 2.08, 15.26], [0.0, 0.0, 15.26], [1.47, 5.19, 15.26], [4.4, 5.19, 15.26], [4.27, 7.17, 15.26], [4.53, 3.2, 15.26], [1.6, 7.17, 15.26], [1.34, 3.2, 15.26], [2.94, 5.28, 16.6], [0.0, 5.1, 16.6], [0.0, 3.11, 16.73], [2.94, 7.26, 16.73], [2.94, 0.95, 16.86], [0.0, 1.13, 16.86], [0.0, 6.23, 18.2], [2.94, 4.15, 18.2], [4.4, 1.04, 18.2], [1.47, 1.04, 18.2], [1.34, 3.02, 18.2], [1.6, 7.36, 18.2], [4.53, 3.02, 18.2], [4.27, 7.36, 18.2], [0.0, 1.13, 19.54], [2.94, 0.95, 19.54], [2.94, 7.26, 19.66], [0.0, 3.11, 19.66], [0.0, 5.1, 19.79], [2.94, 5.28, 19.79], [2.94, 2.08, 21.13], [0.0, 0.0, 21.13], [1.47, 5.19, 21.13], [4.4, 5.19, 21.13], [4.27, 7.17, 21.13], [4.53, 3.2, 21.13], [1.6, 7.17, 21.13], [1.34, 3.2, 21.13], [2.94, 5.28, 22.47], [0.0, 5.1, 22.47], [0.0, 3.11, 22.6], [2.94, 7.26, 22.6], [2.94, 0.95, 22.73], [0.0, 1.13, 22.73], [5.87, 6.23, 24.03], [2.94, 4.06, 23.99], [4.41, 1.05, 24.06], [1.46, 1.05, 24.05], [1.31, 3.0, 24.1], [1.58, 7.38, 24.06], [4.57, 3.0, 24.09], [4.28, 7.37, 24.05], [0.01, 1.09, 25.5], [2.93, 0.94, 25.4], [2.93, 7.29, 25.45], [0.01, 3.04, 25.65], [0.02, 5.19, 25.75], [2.92, 5.32, 25.55], [2.92, 2.14, 26.97], [0.04, 8.24, 27.08], [1.56, 5.13, 26.89], [4.33, 5.13, 26.81], [4.29, 7.12, 26.89], [4.46, 3.3, 26.9], [1.64, 7.1, 27.02], [1.4, 3.31, 26.94], [3.01, 5.4, 28.4], [3.04, 7.42, 28.31], [2.9, 0.96, 28.56], [4.35, 5.41, 51.9], [5.62, 7.49, 52.79], [0.84, 7.49, 50.34], [2.42, 5.42, 50.14], [3.84, 5.41, 47.92], [5.4, 7.49, 48.0], [0.88, 7.48, 45.71], [2.43, 5.4, 45.7], [3.81, 5.41, 43.45], [5.37, 7.48, 43.45], [0.88, 7.48, 41.19], [2.43, 5.4, 41.19], [3.81, 5.41, 38.94], [5.37, 7.48, 38.94], [0.88, 7.48, 36.68], [2.43, 5.4, 36.68], [3.79, 5.41, 34.41], [5.37, 7.48, 34.43], [0.87, 7.51, 32.15], [2.41, 5.41, 32.16], [3.93, 5.2, 29.98], [5.47, 7.5, 29.83], [4.35, 1.26, 51.9], [5.62, 3.34, 52.79], [0.84, 3.34, 50.34], [2.42, 1.27, 50.14], [3.84, 1.26, 47.92], [5.4, 3.34, 48.0], [0.88, 3.33, 45.71], [2.43, 1.25, 45.7], [3.81, 1.25, 43.45], [5.37, 3.33, 43.45], [0.88, 3.33, 41.19], [2.43, 1.25, 41.19], [3.81, 1.25, 38.94], [5.37, 3.33, 38.94], [0.88, 3.33, 36.68], [2.43, 1.25, 36.68], [3.8, 1.25, 34.42], [5.35, 3.33, 34.46], [0.79, 3.34, 32.15], [2.43, 1.3, 32.19], [3.92, 1.38, 29.97], [5.67, 3.31, 29.75]], "relaxed_positions_A": [[2.95, 0.71, 7.69], [2.94, 7.32, 8.12], [2.94, 5.43, 8.08], [2.94, 2.01, 9.1], [5.87, 8.1, 9.71], [1.6, 5.07, 9.48], [4.27, 5.06, 9.49], [4.33, 7.07, 9.46], [4.45, 3.24, 9.41], [1.55, 7.08, 9.45], [1.42, 3.24, 9.41], [2.93, 5.31, 10.86], [0.0, 5.11, 10.6], [0.0, 3.06, 10.67], [2.93, 7.27, 10.94], [2.94, 0.91, 10.97], [0.0, 1.13, 10.99], [5.87, 6.18, 12.31], [2.94, 4.06, 12.38], [4.39, 1.07, 12.33], [1.48, 1.07, 12.33], [1.31, 3.02, 12.31], [1.57, 7.36, 12.34], [4.56, 3.02, 12.31], [4.3, 7.36, 12.35], [0.0, 1.13, 13.66], [2.94, 0.95, 13.66], [2.94, 7.26, 13.79], [0.0, 3.11, 13.79], [0.0, 5.1, 13.92], [2.94, 5.28, 13.92], [2.94, 2.08, 15.26], [0.0, 0.0, 15.26], [1.47, 5.19, 15.26], [4.4, 5.19, 15.26], [4.27, 7.17, 15.26], [4.53, 3.2, 15.26], [1.6, 7.17, 15.26], [1.34, 3.2, 15.26], [2.94, 5.28, 16.6], [0.0, 5.1, 16.6], [0.0, 3.11, 16.73], [2.94, 7.26, 16.73], [2.94, 0.95, 16.86], [0.0, 1.13, 16.86], [0.0, 6.23, 18.2], [2.94, 4.15, 18.2], [4.4, 1.04, 18.2], [1.47, 1.04, 18.2], [1.34, 3.02, 18.2], [1.6, 7.36, 18.2], [4.53, 3.02, 18.2], [4.27, 7.36, 18.2], [0.0, 1.13, 19.54], [2.94, 0.95, 19.54], [2.94, 7.26, 19.66], [0.0, 3.11, 19.66], [0.0, 5.1, 19.79], [2.94, 5.28, 19.79], [2.94, 2.08, 21.13], [0.0, 0.0, 21.13], [1.47, 5.19, 21.13], [4.4, 5.19, 21.13], [4.27, 7.17, 21.13], [4.53, 3.2, 21.13], [1.6, 7.17, 21.13], [1.34, 3.2, 21.13], [2.94, 5.28, 22.47], [0.0, 5.1, 22.47], [0.0, 3.11, 22.6], [2.94, 7.26, 22.6], [2.94, 0.95, 22.73], [0.0, 1.13, 22.73], [5.87, 6.2, 24.08], [2.93, 4.11, 24.07], [4.4, 1.03, 24.07], [1.46, 1.03, 24.06], [1.33, 3.01, 24.05], [1.59, 7.34, 24.05], [4.53, 3.01, 24.05], [4.27, 7.34, 24.06], [-0.01, 1.1, 25.44], [2.93, 0.91, 25.37], [2.92, 7.25, 25.49], [-0.01, 3.09, 25.56], [0.0, 5.1, 25.73], [2.91, 5.28, 25.69], [2.91, 2.13, 26.93], [-0.0, 8.2, 27.0], [1.48, 5.1, 27.03], [4.37, 5.11, 26.97], [4.23, 7.16, 26.95], [4.42, 3.25, 26.81], [1.61, 7.16, 26.95], [1.41, 3.24, 26.82], [2.94, 5.42, 28.44], [2.93, 7.44, 28.34], [2.95, 1.01, 28.5], [4.39, 5.58, 51.82], [5.67, 7.65, 52.71], [0.89, 7.66, 50.27], [2.47, 5.58, 50.06], [3.89, 5.58, 47.84], [5.45, 7.65, 47.92], [0.92, 7.65, 45.63], [2.48, 5.57, 45.63], [3.86, 5.57, 43.37], [5.41, 7.64, 43.37], [0.92, 7.65, 41.12], [2.48, 5.57, 41.12], [3.86, 5.57, 38.86], [5.41, 7.64, 38.86], [0.92, 7.65, 36.6], [2.48, 5.57, 36.6], [3.89, 5.55, 34.37], [5.42, 7.66, 34.35], [0.94, 7.72, 32.09], [2.47, 5.61, 32.15], [3.9, 5.34, 29.97], [5.56, 7.59, 29.75], [4.39, 1.43, 51.82], [5.67, 3.5, 52.71], [0.89, 3.51, 50.27], [2.47, 1.43, 50.06], [3.89, 1.42, 47.84], [5.45, 3.5, 47.92], [0.92, 3.49, 45.63], [2.48, 1.42, 45.63], [3.86, 1.42, 43.37], [5.41, 3.49, 43.37], [0.92, 3.49, 41.12], [2.48, 1.42, 41.12], [3.86, 1.42, 38.86], [5.41, 3.49, 38.86], [0.92, 3.49, 36.6], [2.48, 1.42, 36.6], [3.83, 1.42, 34.34], [5.43, 3.46, 34.33], [0.89, 3.54, 32.02], [2.53, 1.5, 32.03], [4.05, 1.48, 29.81], [5.72, 3.56, 29.54]], "largest_force_eV_per_A": 0.235}, "notes_on_the_results": {"warnings": ["Alone, the slab of CoCr₂O₄ has states deep in its gap, as a face that isn't fully reconstructed does. Its bare levels, the dipole and the work may therefore be far from a real surface's, and so may the line-up where the crystals hardly bond.", "Relaxation hadn't settled in the joined cell (0.23 eV/Å)."]}, "run_times": ["structure search with the learned potential PET-MAD and D3 (142 atoms): 242 s on 16 vCPUs (AMD EPYC).", "r²SCAN+rVV10 potentials and edges of a bulk crystal in our DFT code, 2 runs (2 to 14 atoms): 8 to 11 s each on 16 vCPUs (AMD EPYC).", "HSE06 band edges of a bulk crystal in our DFT code, 2 runs (2 to 14 atoms): 15 to 33 s each on 16 vCPUs (AMD EPYC).", "r²SCAN+rVV10 relaxation of a slab in our DFT code, 5 runs (44 to 142 atoms): 38 to 4,000 s each on 16 vCPUs (AMD EPYC, Intel Xeon).", "r²SCAN+rVV10 single point of a slab in our DFT code (142 atoms): 612 s on 60 vCPUs (Intel Xeon).", "r²SCAN+rVV10 single point of a slab in our DFT code, 2 runs (44 to 98 atoms): 33 to 505 s each on 16 vCPUs (AMD EPYC, Intel Xeon)."]}